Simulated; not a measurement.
{"series": "The (101) films of MoSi2 (C11b) with both faces ending in Si that, as cut, lies 0.99 Å above the next layer, of Mo, with O on the upper face", "what_changes": "the thickness", "about": "These values are gathered from the members' own records, and the series may have further members that aren't given here. A pair of members is compared in the methods that have both. The methods disagree on it if two put it in opposite orders, each by more than any stated margin, and it's otherwise too close to tell if one is within that margin. Signs are counted likewise. A percentage is null where the mean size is within the margin. Agreement between methods doesn't show that they're right.", "quantities": [{"quantity": "the ballistic conductance per area along [010], in 1/(fΩ m²)", "methods_and_checks": ["Plane-wave DFT in VASP, for perfect, free-standing cuts through the crystal, relaxed in r²SCAN, and scaled to each other method's lattice. The cover has one atom in each repeat of the bare film, or 7.4 per nm². It's perfectly ordered, so it changes the bands but scatters nothing. Its atoms lie 3.2 Å apart, in rows that are 4.2 Å apart and run at 0° to [010] and 69° to [1-1-1]. Sizes are nominal. The ballistic conductance counts the open channels at 300 K, and isn't a resistivity. It hasn't been checked against measurements."], "members": [{"member": "0.59 nm, of Mo2OSi4", "r²SCAN": 0.623, "PBEsol": 0.667, "RPBE": 0.638}, {"member": "1.19 nm, of Mo4OSi8", "r²SCAN": 0.446, "PBEsol": 0.464, "RPBE": 0.449}], "agreement": {"margin": 0.003, "all methods": {"on_each_member's_sign": {"agree": 2, "disagree": 0}, "on_each_pair's_order": {"agree": 1, "disagree": 0}}, "PBEsol against r²SCAN": {"on_each_member's_sign": {"agree": 2, "disagree": 0}, "on_each_pair's_order": {"agree": 1, "disagree": 0}, "mean_difference": 0.031, "mean_absolute_difference_as_percent_of_the_mean_size": 5.8, "mean_absolute_difference_in_changes_between_members_as_percent_of_their_mean_size": 14.7}, "RPBE against r²SCAN": {"on_each_member's_sign": {"agree": 2, "disagree": 0}, "on_each_pair's_order": {"agree": 1, "disagree": 0}, "mean_difference": 0.009, "mean_absolute_difference_as_percent_of_the_mean_size": 1.7, "mean_absolute_difference_in_changes_between_members_as_percent_of_their_mean_size": 6.8}}}, {"quantity": "the ballistic conductance per area along [1-1-1], in 1/(fΩ m²)", "methods_and_checks": ["Plane-wave DFT in VASP, for perfect, free-standing cuts through the crystal, relaxed in r²SCAN, and scaled to each other method's lattice. The cover has one atom in each repeat of the bare film, or 7.4 per nm². It's perfectly ordered, so it changes the bands but scatters nothing. Its atoms lie 3.2 Å apart, in rows that are 4.2 Å apart and run at 0° to [010] and 69° to [1-1-1]. Sizes are nominal. The ballistic conductance counts the open channels at 300 K, and isn't a resistivity. It hasn't been checked against measurements."], "members": [{"member": "0.59 nm, of Mo2OSi4", "r²SCAN": 0.405, "PBEsol": 0.434, "RPBE": 0.419}, {"member": "1.19 nm, of Mo4OSi8", "r²SCAN": 0.352, "PBEsol": 0.366, "RPBE": 0.355}], "agreement": {"margin": 0.004, "all methods": {"on_each_member's_sign": {"agree": 2, "disagree": 0}, "on_each_pair's_order": {"agree": 1, "disagree": 0}}, "PBEsol against r²SCAN": {"on_each_member's_sign": {"agree": 2, "disagree": 0}, "on_each_pair's_order": {"agree": 1, "disagree": 0}, "mean_difference": 0.0215, "mean_absolute_difference_as_percent_of_the_mean_size": 5.7, "mean_absolute_difference_in_changes_between_members_as_percent_of_their_mean_size": 28.3}, "RPBE against r²SCAN": {"on_each_member's_sign": {"agree": 2, "disagree": 0}, "on_each_pair's_order": {"agree": 1, "disagree": 0}, "mean_difference": 0.0085, "mean_absolute_difference_as_percent_of_the_mean_size": 2.2, "mean_absolute_difference_in_changes_between_members_as_percent_of_their_mean_size": 20.8}}}, {"quantity": "the adsorption energy over half a molecule, in eV", "methods_and_checks": ["Plane-wave DFT in VASP, for perfect, free-standing cuts through the crystal, relaxed in r²SCAN, and scaled to each other method's lattice. The cover has one atom in each repeat of the bare film, or 7.4 per nm². It's perfectly ordered, so it changes the bands but scatters nothing. Its atoms lie 3.2 Å apart, in rows that are 4.2 Å apart and run at 0° to [010] and 69° to [1-1-1]. Sizes are nominal. The ballistic conductance counts the open channels at 300 K, and isn't a resistivity. It hasn't been checked against measurements."], "members": [{"member": "0.59 nm, of Mo2OSi4", "r²SCAN": -3.26, "PBEsol": -3.25, "RPBE": -2.88}, {"member": "1.19 nm, of Mo4OSi8", "r²SCAN": -3.26, "PBEsol": -3.25, "RPBE": -2.88}], "agreement": {"margin": 0.03, "all methods": {"on_each_member's_sign": {"agree": 2, "disagree": 0}, "on_each_pair's_order": {"agree": 0, "disagree": 0, "too_close_to_tell": 1}}, "PBEsol against r²SCAN": {"on_each_member's_sign": {"agree": 2, "disagree": 0}, "on_each_pair's_order": {"agree": 0, "disagree": 0, "too_close_to_tell": 1}, "mean_difference": 0.01, "mean_absolute_difference_as_percent_of_the_mean_size": 0.3, "mean_absolute_difference_in_changes_between_members_as_percent_of_their_mean_size": null}, "RPBE against r²SCAN": {"on_each_member's_sign": {"agree": 2, "disagree": 0}, "on_each_pair's_order": {"agree": 0, "disagree": 0, "too_close_to_tell": 1}, "mean_difference": 0.38, "mean_absolute_difference_as_percent_of_the_mean_size": 11.7, "mean_absolute_difference_in_changes_between_members_as_percent_of_their_mean_size": null}}}]}